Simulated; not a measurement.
{"series": "Adsorption of SiCl4 on layered materials, beyond DFT", "what_changes": "the material", "about": "These values are gathered from the members' own records, and the series may have further members that aren't given here. A pair of members is compared in the methods that have both. The methods disagree on it if two put it in opposite orders, each by more than any stated margin, and it's otherwise too close to tell if one is within that margin. Signs are counted likewise. A percentage is null where the mean size is within the margin. Agreement between methods doesn't show that they're right.", "quantities": [{"quantity": "adsorption energy, in eV", "methods_and_checks": ["Plane-wave PAW DFT, with one adsorbate in a periodic slab's cell. A learned potential proposed the poses, r²SCAN+rVV10 relaxed the best, and the other functionals took its lowest structure, which they relaxed again on metals and left as it was elsewhere, so another form may be lower in them. Each value is for the lowest structure found in which the adsorbate stays whole, counted from the clean slab and the free adsorbate, and is negative for binding. A member that reacted in every start, or in effect in its lowest structure, is missing. Reactions weren't searched for and no barrier was calculated, so a member with no remark on a lower product may be only metastable too. Members can also differ in their cell, as each one's coverage shows, and unlike surfaces in their slab's thickness and in how fully they're ended. The methods beyond DFT are single points on r²SCAN+rVV10's structures. The RPA takes the whole slab and PBEsol's orbitals, and rSE adds renormalised single excitations. A CCSD(T)-corrected value is RPA+rSE's on the slab, or failing that r²SCAN+rVV10's, plus CCSD(T)'s difference from it on a capped cluster."], "members": [{"member": "a free sheet of graphene", "note": "0.8 per nm²; no bond to the surface; in r²SCAN+rVV10 its class is unchecked against measurements; in RPA its class is unchecked against measurements", "RPA": -0.36, "r²SCAN+rVV10": -0.38, "rev-vdW-DF2": -0.37, "RPBE-D3": -0.36}, {"member": "graphite(0001)", "note": "0.8 per nm²; no bond to the surface; in r²SCAN+rVV10 its class is unchecked against measurements; in RPA its class is unchecked against measurements", "RPA": -0.38, "r²SCAN+rVV10": -0.43, "rev-vdW-DF2": -0.4, "RPBE-D3": -0.39}, {"member": "a free monolayer of h-BN", "note": "0.7 per nm²; no bond to the surface; in r²SCAN+rVV10 its class is unchecked against measurements; in CCSD(T) its class is unchecked against measurements", "CCSD(T)-corrected": -0.34, "RPA+rSE": -0.34, "RPA": -0.29, "r²SCAN+rVV10": -0.36, "rev-vdW-DF2": -0.35, "RPBE-D3": -0.34, "HSE06-D3": -0.44, "ωB97M-V": -0.43}, {"member": "a free monolayer of MoS₂", "note": "0.7 per nm²; no bond to the surface; in r²SCAN+rVV10 its class is unchecked against measurements; in RPA+rSE its class is unchecked against measurements", "RPA+rSE": -0.38, "RPA": -0.33, "r²SCAN+rVV10": -0.38, "rev-vdW-DF2": -0.37, "RPBE-D3": -0.42, "HSE06-D3": -0.62, "ωB97M-V": -0.47}, {"member": "a free monolayer of WS₂", "note": "0.7 per nm²; no bond to the surface; in r²SCAN+rVV10 its class is unchecked against measurements; in RPA+rSE its class is unchecked against measurements", "RPA+rSE": -0.38, "RPA": -0.34, "r²SCAN+rVV10": -0.38, "rev-vdW-DF2": -0.37, "RPBE-D3": -0.44, "HSE06-D3": -0.65, "ωB97M-V": -0.48}, {"member": "a free monolayer of WSe₂", "note": "0.7 per nm²; no bond to the surface; in r²SCAN+rVV10 its class is unchecked against measurements; in RPA+rSE its class is unchecked against measurements", "RPA+rSE": -0.37, "RPA": -0.33, "r²SCAN+rVV10": -0.38, "rev-vdW-DF2": -0.35, "RPBE-D3": -0.46, "HSE06-D3": -0.67, "ωB97M-V": -0.48}], "agreement": {"margin": 0.05, "all methods": {"on_each_member's_sign": {"agree": 6, "disagree": 0}, "on_each_pair's_order": {"agree": 0, "disagree": 0, "too_close_to_tell": 15}}, "r²SCAN+rVV10 against RPA": {"on_each_member's_sign": {"agree": 6, "disagree": 0}, "on_each_pair's_order": {"agree": 1, "disagree": 0, "too_close_to_tell": 14}, "mean_difference": -0.0467, "mean_absolute_difference_as_percent_of_the_mean_size": 13.8, "mean_absolute_difference_in_changes_between_members_as_percent_of_their_mean_size": null}, "rev-vdW-DF2 against RPA": {"on_each_member's_sign": {"agree": 6, "disagree": 0}, "on_each_pair's_order": {"agree": 0, "disagree": 0, "too_close_to_tell": 15}, "mean_difference": -0.03, "mean_absolute_difference_as_percent_of_the_mean_size": 8.9, "mean_absolute_difference_in_changes_between_members_as_percent_of_their_mean_size": null}, "RPBE-D3 against RPA": {"on_each_member's_sign": {"agree": 6, "disagree": 0}, "on_each_pair's_order": {"agree": 0, "disagree": 0, "too_close_to_tell": 15}, "mean_difference": -0.0633, "mean_absolute_difference_as_percent_of_the_mean_size": 18.7, "mean_absolute_difference_in_changes_between_members_as_percent_of_their_mean_size": null}, "RPA+rSE against RPA": {"on_each_member's_sign": {"agree": 4, "disagree": 0}, "on_each_pair's_order": {"agree": 0, "disagree": 0, "too_close_to_tell": 6}, "mean_difference": -0.045, "mean_absolute_difference_as_percent_of_the_mean_size": 14.0, "mean_absolute_difference_in_changes_between_members_as_percent_of_their_mean_size": null}, "HSE06-D3 against RPA": {"on_each_member's_sign": {"agree": 4, "disagree": 0}, "on_each_pair's_order": {"agree": 0, "disagree": 0, "too_close_to_tell": 6}, "mean_difference": -0.273, "mean_absolute_difference_as_percent_of_the_mean_size": 84.5, "mean_absolute_difference_in_changes_between_members_as_percent_of_their_mean_size": null}, "ωB97M-V against RPA": {"on_each_member's_sign": {"agree": 4, "disagree": 0}, "on_each_pair's_order": {"agree": 0, "disagree": 0, "too_close_to_tell": 6}, "mean_difference": -0.142, "mean_absolute_difference_as_percent_of_the_mean_size": 44.2, "mean_absolute_difference_in_changes_between_members_as_percent_of_their_mean_size": null}}}]}